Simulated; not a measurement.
{"series": "added HF, on bare AlN(10-10)", "what_changes": "the coverage", "about": "These values are gathered from the members' own records, and the series may have further members that aren't given here. A pair of members is compared in the methods that have both. The methods disagree on it if two put it in opposite orders, each by more than any stated margin, and it's otherwise too close to tell if one is within that margin. Signs are counted likewise. A percentage is null where the mean size is within the margin. Agreement between methods doesn't show that they're right.", "quantities": [{"quantity": "the mean energy of HF(g) → HF(surface, split or whole), in eV", "methods_and_checks": ["r²SCAN+rVV10, on the lowest structures that a search on learned potentials and DFT's relaxations found. A mean or a change counts from the starting surface. RPBE, rev-vdW-DF2 and HSE06 are single points on the r²SCAN+rVV10 structures and lattice, and of those only rev-vdW-DF2 has dispersion. The cell keeps the untreated lattice, so a modified layer can be strained. Energies have no zero-point, thermal or spin–orbit terms, and none is a barrier. These values haven't been checked against measurements."], "members": [{"member": "1.1 per nm², or 1/6 for each (1×1) cell of the unreconstructed face", "note": "The added atoms lie on the surface, and break none of its back bonds. Still whole: 0 of the 1 HF.", "r²SCAN+rVV10": -3.68, "RPBE": -3.13, "rev-vdW-DF2": -3.42, "HSE06": -3.47}, {"member": "2.2 per nm², or 1/3 for each (1×1) cell of the unreconstructed face", "note": "The added atoms lie on the surface, and break none of its back bonds. Still whole: 0 of the 2 HF.", "r²SCAN+rVV10": -3.92, "RPBE": -3.34, "rev-vdW-DF2": -3.65, "HSE06": -3.7}, {"member": "3.2 per nm², or 1/2 for each (1×1) cell of the unreconstructed face", "note": "The added atoms lie on the surface, and break none of its back bonds. Still whole: 0 of the 3 HF.", "r²SCAN+rVV10": -3.76, "RPBE": -3.2, "rev-vdW-DF2": -3.5, "HSE06": -3.54}, {"member": "4.3 per nm², or 2/3 for each (1×1) cell of the unreconstructed face", "note": "The added atoms lie on the surface, and break none of its back bonds. Still whole: 0 of the 4 HF.", "r²SCAN+rVV10": -3.81, "RPBE": -3.23, "rev-vdW-DF2": -3.54, "HSE06": -3.58}, {"member": "6.5 per nm², or 1 for each (1×1) cell of the unreconstructed face", "note": "The added atoms lie on the surface, and break none of its back bonds. Still whole: 0 of the 6 HF.", "r²SCAN+rVV10": -3.69, "RPBE": -3.09, "rev-vdW-DF2": -3.42, "HSE06": -3.44}, {"member": "9.7 per nm², or 3/2 for each (1×1) cell of the unreconstructed face", "note": "Back bonds broken in the cell: 6. Added atoms that lie beneath a neighbour, other than H on N, O or a halogen: 2. Atoms other than H, N, O, S and halogens that lie over 1.2 Å from the starting places that they best match: 1 Al (up to 3.2 Å; 1 lifted by over 1.5 Å, and at most 2.8). Still whole: 0 of the 9 HF. New bonds among the surface's own atoms: 2 Al–N. Formed, and still on the surface: 1 NH₃ (1 bonded to an atom of the surface).", "r²SCAN+rVV10": -2.82, "RPBE": -2.3, "rev-vdW-DF2": -2.6, "HSE06": -2.59}], "agreement": {"margin": 0.03, "all methods": {"on_each_member's_sign": {"agree": 6, "disagree": 0}, "on_each_pair's_order": {"agree": 13, "disagree": 0, "too_close_to_tell": 2}}, "RPBE against r²SCAN+rVV10": {"on_each_member's_sign": {"agree": 6, "disagree": 0}, "on_each_pair's_order": {"agree": 13, "disagree": 0, "too_close_to_tell": 2}, "mean_difference": 0.565, "mean_absolute_difference_as_percent_of_the_mean_size": 15.6, "mean_absolute_difference_in_changes_between_members_as_percent_of_their_mean_size": 8.6}, "rev-vdW-DF2 against r²SCAN+rVV10": {"on_each_member's_sign": {"agree": 6, "disagree": 0}, "on_each_pair's_order": {"agree": 14, "disagree": 0, "too_close_to_tell": 1}, "mean_difference": 0.258, "mean_absolute_difference_as_percent_of_the_mean_size": 7.1, "mean_absolute_difference_in_changes_between_members_as_percent_of_their_mean_size": 4.9}, "HSE06 against r²SCAN+rVV10": {"on_each_member's_sign": {"agree": 6, "disagree": 0}, "on_each_pair's_order": {"agree": 14, "disagree": 0, "too_close_to_tell": 1}, "mean_difference": 0.227, "mean_absolute_difference_as_percent_of_the_mean_size": 6.3, "mean_absolute_difference_in_changes_between_members_as_percent_of_their_mean_size": 4.0}}}, {"quantity": "the rise of the vacuum level over the slab's inside, in eV", "methods_and_checks": [{"for": ["1.1 per nm², or 1/6 for each (1×1) cell of the unreconstructed face", "2.2 per nm², or 1/3 for each (1×1) cell of the unreconstructed face", "3.2 per nm², or 1/2 for each (1×1) cell of the unreconstructed face", "4.3 per nm², or 2/3 for each (1×1) cell of the unreconstructed face", "6.5 per nm², or 1 for each (1×1) cell of the unreconstructed face"], "about": "r²SCAN+rVV10, on the lowest structures that a search on learned potentials and DFT's relaxations found. A mean or a change counts from the starting surface. RPBE, rev-vdW-DF2 and HSE06 are single points on the r²SCAN+rVV10 structures and lattice, and of those only rev-vdW-DF2 has dispersion. The cell keeps the untreated lattice, so a modified layer can be strained. Energies have no zero-point, thermal or spin–orbit terms, and none is a barrier. These values haven't been checked against measurements."}, {"for": ["9.7 per nm², or 3/2 for each (1×1) cell of the unreconstructed face"], "about": "r²SCAN+rVV10, on the lowest structures that a search on learned potentials and DFT's relaxations found. A mean or a change counts from the starting surface. RPBE, rev-vdW-DF2 and HSE06 are single points on the r²SCAN+rVV10 structures and lattice, and of those only rev-vdW-DF2 has dispersion. The cell keeps the untreated lattice, so a modified layer can be strained. Energies have no zero-point, thermal or spin–orbit terms, and none is a barrier. These values haven't been checked against measurements. A rebuilt layer's shift of levels depends on the structure that its search ended in, which all the methods share. In 76 such layers a second search moved it by a mean 22% (0.24 eV) in r²SCAN+rVV10, and by up to 2 eV, with a change of sign. It moved 78 plain overlayers' shifts by a mean 4%, and seven of those by 0.05 to 0.5 eV."}], "members": [{"member": "1.1 per nm², or 1/6 for each (1×1) cell of the unreconstructed face", "r²SCAN+rVV10": 0.46, "RPBE": 0.45, "rev-vdW-DF2": 0.43, "HSE06": 0.49}, {"member": "2.2 per nm², or 1/3 for each (1×1) cell of the unreconstructed face", "r²SCAN+rVV10": 0.81, "RPBE": 0.8, "rev-vdW-DF2": 0.77, "HSE06": 0.87}, {"member": "3.2 per nm², or 1/2 for each (1×1) cell of the unreconstructed face", "r²SCAN+rVV10": 1.24, "RPBE": 1.24, "rev-vdW-DF2": 1.17, "HSE06": 1.34}, {"member": "4.3 per nm², or 2/3 for each (1×1) cell of the unreconstructed face", "r²SCAN+rVV10": 1.56, "RPBE": 1.55, "rev-vdW-DF2": 1.47, "HSE06": 1.68}, {"member": "6.5 per nm², or 1 for each (1×1) cell of the unreconstructed face", "r²SCAN+rVV10": 2.24, "RPBE": 2.23, "rev-vdW-DF2": 2.11, "HSE06": 2.42}, {"member": "9.7 per nm², or 3/2 for each (1×1) cell of the unreconstructed face", "r²SCAN+rVV10": 1.11, "RPBE": 1.12, "rev-vdW-DF2": 1.0, "HSE06": 1.27}], "agreement": {"margin": 0.03, "all methods": {"on_each_member's_sign": {"agree": 6, "disagree": 0}, "on_each_pair's_order": {"agree": 15, "disagree": 0}}, "RPBE against r²SCAN+rVV10": {"on_each_member's_sign": {"agree": 6, "disagree": 0}, "on_each_pair's_order": {"agree": 15, "disagree": 0}, "mean_difference": -0.005, "mean_absolute_difference_as_percent_of_the_mean_size": 0.7, "mean_absolute_difference_in_changes_between_members_as_percent_of_their_mean_size": 1.2}, "rev-vdW-DF2 against r²SCAN+rVV10": {"on_each_member's_sign": {"agree": 6, "disagree": 0}, "on_each_pair's_order": {"agree": 15, "disagree": 0}, "mean_difference": -0.0783, "mean_absolute_difference_as_percent_of_the_mean_size": 6.3, "mean_absolute_difference_in_changes_between_members_as_percent_of_their_mean_size": 6.5}, "HSE06 against r²SCAN+rVV10": {"on_each_member's_sign": {"agree": 6, "disagree": 0}, "on_each_pair's_order": {"agree": 15, "disagree": 0}, "mean_difference": 0.108, "mean_absolute_difference_as_percent_of_the_mean_size": 8.8, "mean_absolute_difference_in_changes_between_members_as_percent_of_their_mean_size": 9.5}}}, {"quantity": "the mean energy of HF(g) → HF(surface, split or whole), with the RPA, in eV", "methods_and_checks": ["r²SCAN+rVV10, as for the other mean energy. The RPA is exact exchange and the random-phase approximation's correlation on PBEsol's orbitals, in the DFT code, as single points without spin on the r²SCAN+rVV10 structures, and rSE adds renormalised single excitations. The slabs have one shifted k-point, or 2×2 where that needed a large correction, and 10 Å or more of vacuum, and the response a cutoff of 200 eV, with the DFT code's own corrections for the mesh and that cutoff. A 2×2 mesh moved three such energies by at most 2%, and six with large corrections by 1 to 22% (about 0.02 eV at most). 400 eV moved three on Si(100) by about 1%. These values haven't been checked against measurements."], "members": [{"member": "1.1 per nm², or 1/6 for each (1×1) cell of the unreconstructed face", "r²SCAN+rVV10": -3.68, "RPA": -3.5, "RPA+rSE": -3.55}, {"member": "2.2 per nm², or 1/3 for each (1×1) cell of the unreconstructed face", "r²SCAN+rVV10": -3.92, "RPA": -3.73, "RPA+rSE": -3.78}, {"member": "3.2 per nm², or 1/2 for each (1×1) cell of the unreconstructed face", "r²SCAN+rVV10": -3.76, "RPA": -3.57, "RPA+rSE": -3.63}, {"member": "4.3 per nm², or 2/3 for each (1×1) cell of the unreconstructed face", "r²SCAN+rVV10": -3.81, "RPA": -3.61, "RPA+rSE": -3.68}, {"member": "6.5 per nm², or 1 for each (1×1) cell of the unreconstructed face", "r²SCAN+rVV10": -3.69, "RPA": -3.48, "RPA+rSE": -3.56}, {"member": "9.7 per nm², or 3/2 for each (1×1) cell of the unreconstructed face", "r²SCAN+rVV10": -2.82, "RPA": -2.64, "RPA+rSE": -2.73}], "agreement": {"margin": 0.03, "all methods": {"on_each_member's_sign": {"agree": 6, "disagree": 0}, "on_each_pair's_order": {"agree": 14, "disagree": 0, "too_close_to_tell": 1}}, "RPA against r²SCAN+rVV10": {"on_each_member's_sign": {"agree": 6, "disagree": 0}, "on_each_pair's_order": {"agree": 14, "disagree": 0, "too_close_to_tell": 1}, "mean_difference": 0.192, "mean_absolute_difference_as_percent_of_the_mean_size": 5.3, "mean_absolute_difference_in_changes_between_members_as_percent_of_their_mean_size": 3.5}, "RPA+rSE against r²SCAN+rVV10": {"on_each_member's_sign": {"agree": 6, "disagree": 0}, "on_each_pair's_order": {"agree": 14, "disagree": 0, "too_close_to_tell": 1}, "mean_difference": 0.125, "mean_absolute_difference_as_percent_of_the_mean_size": 3.5, "mean_absolute_difference_in_changes_between_members_as_percent_of_their_mean_size": 4.2}}}, {"quantity": "the energy to take off AlF₃(g), in eV", "methods_and_checks": ["r²SCAN+rVV10. Each value is one local removal from the lowest structure that a search found, with ligands from within 5 Å. What stays behind was only relaxed, so a value is an upper bound, and can jump by several eV between members with the atom that was within reach and how well its hole heals. All the methods share those structures, so their agreement doesn't make such a jump a trend in etching. None has been checked against a measurement. RPBE, rev-vdW-DF2 and HSE06 are single points on the r²SCAN+rVV10 structures and lattice, and of those only rev-vdW-DF2 has dispersion. The cell keeps the untreated lattice, so a modified layer can be strained. Energies have no zero-point, thermal or spin–orbit terms, and none is a barrier."], "members": [{"member": "3.2 per nm², or 1/2 for each (1×1) cell of the unreconstructed face", "note": "Bonds cut: 3 Al–N and 2 Al–F. It had 1 of its 3 ligands, and took 2 from other atoms.", "r²SCAN+rVV10": 7.6, "RPBE": 6.03, "rev-vdW-DF2": 6.96, "HSE06": 7.05}, {"member": "4.3 per nm², or 2/3 for each (1×1) cell of the unreconstructed face", "note": "Bonds cut: 3 Al–N and 2 Al–F. It had 1 of its 3 ligands, and took 2 from other atoms.", "r²SCAN+rVV10": 7.57, "RPBE": 5.99, "rev-vdW-DF2": 6.94, "HSE06": 6.98}, {"member": "6.5 per nm², or 1 for each (1×1) cell of the unreconstructed face", "note": "Bonds cut: 3 Al–N and 2 Al–F. It had 1 of its 3 ligands, and took 2 from other atoms.", "r²SCAN+rVV10": 7.86, "RPBE": 6.2, "rev-vdW-DF2": 7.23, "HSE06": 7.2}, {"member": "9.7 per nm², or 3/2 for each (1×1) cell of the unreconstructed face", "note": "Bonds cut: 1 Al–N and 2 Al–F. It had 3 of its 3 ligands already.", "r²SCAN+rVV10": 2.67, "RPBE": 1.73, "rev-vdW-DF2": 2.32, "HSE06": 2.23}], "agreement": {"margin": 0.03, "all methods": {"on_each_member's_sign": {"agree": 4, "disagree": 0}, "on_each_pair's_order": {"agree": 5, "disagree": 0, "too_close_to_tell": 1}}, "RPBE against r²SCAN+rVV10": {"on_each_member's_sign": {"agree": 4, "disagree": 0}, "on_each_pair's_order": {"agree": 5, "disagree": 0, "too_close_to_tell": 1}, "mean_difference": -1.44, "mean_absolute_difference_as_percent_of_the_mean_size": 22.4, "mean_absolute_difference_in_changes_between_members_as_percent_of_their_mean_size": 13.9}, "rev-vdW-DF2 against r²SCAN+rVV10": {"on_each_member's_sign": {"agree": 4, "disagree": 0}, "on_each_pair's_order": {"agree": 5, "disagree": 0, "too_close_to_tell": 1}, "mean_difference": -0.562, "mean_absolute_difference_as_percent_of_the_mean_size": 8.8, "mean_absolute_difference_in_changes_between_members_as_percent_of_their_mean_size": 5.6}, "HSE06 against r²SCAN+rVV10": {"on_each_member's_sign": {"agree": 4, "disagree": 0}, "on_each_pair's_order": {"agree": 5, "disagree": 0, "too_close_to_tell": 1}, "mean_difference": -0.56, "mean_absolute_difference_as_percent_of_the_mean_size": 8.7, "mean_absolute_difference_in_changes_between_members_as_percent_of_their_mean_size": 4.5}}}, {"quantity": "the energy to take off NH₃(g), in eV", "methods_and_checks": ["r²SCAN+rVV10. Each value is one local removal from the lowest structure that a search found, with ligands from within 5 Å. What stays behind was only relaxed, so a value is an upper bound, and can jump by several eV between members with the atom that was within reach and how well its hole heals. All the methods share those structures, so their agreement doesn't make such a jump a trend in etching. None has been checked against a measurement. RPBE, rev-vdW-DF2 and HSE06 are single points on the r²SCAN+rVV10 structures and lattice, and of those only rev-vdW-DF2 has dispersion. The cell keeps the untreated lattice, so a modified layer can be strained. Energies have no zero-point, thermal or spin–orbit terms, and none is a barrier."], "members": [{"member": "3.2 per nm², or 1/2 for each (1×1) cell of the unreconstructed face", "note": "Bonds cut: 3 Al–N and 2 N–H. It had 1 of its 3 ligands, and took 2 from other atoms. With the rest in its lowest known form it would be 4.22 eV in r²SCAN+rVV10.", "r²SCAN+rVV10": 6.42, "RPBE": 5.12, "rev-vdW-DF2": 5.96, "HSE06": 6.05}, {"member": "4.3 per nm², or 2/3 for each (1×1) cell of the unreconstructed face", "note": "Bonds cut: 3 Al–N and 2 N–H. It had 1 of its 3 ligands, and took 2 from other atoms.", "r²SCAN+rVV10": 6.66, "RPBE": 5.34, "rev-vdW-DF2": 6.2, "HSE06": 6.28}, {"member": "6.5 per nm², or 1 for each (1×1) cell of the unreconstructed face", "note": "Bonds cut: 3 Al–N and 2 N–H. It had 1 of its 3 ligands, and took 2 from other atoms.", "r²SCAN+rVV10": 6.52, "RPBE": 5.48, "rev-vdW-DF2": 6.13, "HSE06": 6.25}, {"member": "9.7 per nm², or 3/2 for each (1×1) cell of the unreconstructed face", "note": "Bonds cut: 1 Al–N. It had 3 of its 3 ligands already.", "r²SCAN+rVV10": 1.66, "RPBE": 0.95, "rev-vdW-DF2": 1.48, "HSE06": 1.37}], "agreement": {"margin": 0.03, "all methods": {"on_each_member's_sign": {"agree": 4, "disagree": 0}, "on_each_pair's_order": {"agree": 5, "disagree": 1}}, "RPBE against r²SCAN+rVV10": {"on_each_member's_sign": {"agree": 4, "disagree": 0}, "on_each_pair's_order": {"agree": 5, "disagree": 1}, "mean_difference": -1.09, "mean_absolute_difference_as_percent_of_the_mean_size": 20.6, "mean_absolute_difference_in_changes_between_members_as_percent_of_their_mean_size": 13.8}, "rev-vdW-DF2 against r²SCAN+rVV10": {"on_each_member's_sign": {"agree": 4, "disagree": 0}, "on_each_pair's_order": {"agree": 6, "disagree": 0}, "mean_difference": -0.372, "mean_absolute_difference_as_percent_of_the_mean_size": 7.0, "mean_absolute_difference_in_changes_between_members_as_percent_of_their_mean_size": 6.0}, "HSE06 against r²SCAN+rVV10": {"on_each_member's_sign": {"agree": 4, "disagree": 0}, "on_each_pair's_order": {"agree": 5, "disagree": 0, "too_close_to_tell": 1}, "mean_difference": -0.327, "mean_absolute_difference_as_percent_of_the_mean_size": 6.2, "mean_absolute_difference_in_changes_between_members_as_percent_of_their_mean_size": 2.7}}}]}